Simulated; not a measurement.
{"material": "P4₂/n Zr₃Si(100) on P4mm BaTiO₃(100)", "family": "metals on semiconductors and insulators", "design": {"substrate": "BaTiO3", "film": "Zr3Si", "fit": 1}, "method": "One abrupt interface between two stoichiometric slabs in vacuum, at 0 K, with the film strained to the substrate. Indices are on the axes of each space group's standard setting. Each crystal was relaxed beforehand in r²SCAN+rVV10 in VASP. The learned potential PET-MAD ranked its faces and endings, and with D3 chose the arrangement, and but for magnetic metals and some other magnets set the film's thinning and inner displacements and each slab's far face, which DFT holds as they are. r²SCAN+rVV10 in our DFT code (PAW, 480 eV, dipole correction) relaxed up to 6 Å on each side of the interface, and the same atoms of each slab alone, for up to three pairs of endings. The values are those of the pair with the highest work of separation less the cost of its two cuts, which is the potential's less what the bare slabs gain in DFT. Band edges are those of the unstrained bulk crystals in HSE06, plus any spin–orbit shift from r²SCAN in VASP, lined up by the atoms' potentials in each slab's middle, and followed to the interface along any field there.", "check_against_measurements": {"summary": "The barriers were compared with published measurements on 249 pairs, whatever face was measured and with a pair's two barriers related by its measured gap, and were 0.45 eV off for electrons and 0.53 for holes (root mean square), with the largest misses on wide gaps. Their differences between two substrates under one metal beat predicting none, though for electrons only narrowly without the gaps of over 5 eV, but those between two metals on one substrate didn't: they were 0.44 eV off against 0.38, though 70% of those measured at 0.2 eV or more had the right sign. The works were compared with those of 62 pairs, mostly from liquid drops on ceramics or glass and then raised by 28% (the median by which the solid metals' calculated surface energies exceed their liquids' measured surface tensions), and were 0.76 J/m² too high on average, most of all on nitrides, SiC and diamond, and their differences were worse than predicting none (1.04 against 0.54 J/m²). The dipole is unchecked. Where two metals' barriers were calculated to differ by 0.65 eV or more, the measured difference was typically a third of that, so a ranking of metals is the calculation's, and may not hold in real contacts. The 25 electron barriers that were calculated at 0.6 eV or less, with 1.5 eV or more for holes, were 0.5 eV too low on average. About a fifth of the library was added after this comparison: most of its magnets, ordered alloys and semimetals, every crystal of over 24 atoms, and those with Pr, Nd or a noble gas. Eleven electron barriers with those metals, seven of them Cr's, were then 0.77 eV off, or 0.43 without Cr on BN, which was 2.2 eV too low. Three more were stopped unfinished.", "properties": {"electron barrier": {"bar": "missed, with an error in a change of substrate of 0.63 eV, against a bar of 0.40 and 1.31 for predicting no change", "least_change_taken_as_resolved": "0.65 eV"}, "hole barrier": {"bar": "missed, with an error in a change of substrate of 0.80 eV, against a bar of 0.40 and 1.71 for predicting no change", "least_change_taken_as_resolved": "0.8 eV"}}, "failed": {"a barrier's change between two metals on one substrate": "an error of 0.44 eV, against a bar of 0.40 and 0.38 for predicting no change", "work of separation": "an error in a change of 1.04 J/m², against a bar of 0.45 and 0.54 for predicting no change"}}, "known_limit": "Against measurements of liquid metals on crystals with a gap, this method's works of separation did worse than predicting no change. They are those of ideal, clean faces, and can be many times the measured ones, above all on diamond, SiC and nitrides.", "warnings": ["Only those faces of Zr₃Si that have small cells were tried, so it may have one of lower energy.", "Nothing tests how far the two crystals would react in time, or whether this interface could be grown. Other faces, endings or oxygen contents can give very different values."], "caution": "Some of these results are doubtful; see the notes after them.", "substrate": {"formula": "BaTiO3", "space_group": "P4mm", "lattice_lengths_A": [3.976, 3.976, 4.038], "face": "(100)", "cells_in_the_ending": 1, "outer_planes_before_relaxing": "TiO₂, BaO at 2.0 Å", "on_the_relaxed_bare_face": "each element's outermost atom lies at a depth of 0.0 Å for O, 0.1 Å for Ti and 1.9 Å for Ba", "hse06_gap_eV": 3.28, "r2scan_rvv10_gap_without_spin_orbit_coupling_eV": 2.21, "spin_orbit_coupling_included": true, "bare_ionisation_energy_eV": 7.45, "bare_electron_affinity_eV": 4.17}, "film": {"formula": "Zr3Si", "space_group": "P4_2/n", "lattice_lengths_A": [11.0, 11.0, 5.432], "face": "(100)", "cells_in_the_ending": 1, "outer_planes_before_relaxing": "ZrSi, Zr₂ at 0.7 Å, Zr at 1.2 Å, ZrSi at 1.8 Å", "on_the_relaxed_bare_face": "each element's outermost atom lies at a depth of 0.0 Å for Zr and 0.0 Å for Si", "note": "The lattice lengths are the unstrained crystal's, and the bare levels the strained film's.", "bare_work_function_eV": 3.57}, "fit": "1 cell of Zr₃Si(100) on 4 of BaTiO₃(100), with [001] along [011], in 64.2 Å² and 148 atoms; the film is strained by +4.7% and +2.6% in the plane and −2.9% along its normal", "values": {"electron_barrier_eV": 0.05, "hole_barrier_eV": 3.24, "work_of_separation_J_per_m2": 2.93, "shortest_distance_across_A": 2.16, "interface_dipole_eV": -0.65}, "standard_errors": {"electron_barrier_eV": 0.2, "hole_barrier_eV": 0.2, "interface_dipole_eV": 0.2, "shortest_distance_across_A": 0.01}, "definitions": {"electron_barrier_eV": "The substrate's conduction edge less the Fermi level.", "hole_barrier_eV": "The Fermi level less the substrate's valence edge.", "work_of_separation_J_per_m2": "The energy to part the interface into two relaxed slabs, with the film still strained.", "shortest_distance_across_A": "The shortest distance between an atom of the substrate and one of the film.", "interface_dipole_eV": "How far joining raises the film's levels against the substrate's, from where a common vacuum level puts them.", "standard_errors": "Rough allowances for tied endings, a field in a slab, charge in r²SCAN's bands or a semimetal's gap on the k-mesh. They aren't statistical, and leave out the method's own error."}, "search": ["the learned potential PET-MAD, with D3's dispersion, relaxed 96 placings of 6 pairs of endings, and has a work of separation of 3.14 J/m² for this one", "BaTiO₃ ends, before relaxing and in one cell of its face, in TiO₂, BaO at 2.0 Å", "Zr₃Si ends, before relaxing and in one cell of its face, in ZrSi, Zr₂ at 0.7 Å, Zr at 1.2 Å, ZrSi at 1.8 Å"], "other_endings": ["in the same DFT with Zr₃Si ending in Zr₂, Zr at 0.6 Å, ZrSi at 1.2 Å, Zr at 1.5 Å, which ranks 0.02 J/m² behind: electron barrier 0.05 eV, hole barrier 3.23 eV, dipole −0.73 eV and work of separation 2.93 J/m², with a bare work function of 3.49 eV for Zr₃Si and Zr–O nearest across (its joined cell's furthest atom, of O, moved 0.98 Å; less sure, for charge in r²SCAN's own bands)", "in the same DFT with Zr₃Si ending in ZrSi, ZrSi at 0.8 Å, Zr₂ at 1.5 Å, Zr at 2.0 Å, which ranks 0.54 J/m² behind: electron barrier 0.05 eV, hole barrier 3.24 eV, dipole −0.57 eV and work of separation 2.41 J/m², with a bare work function of 3.64 eV for Zr₃Si and Zr–O nearest across (its joined cell's furthest atom, of Si, moved 1.38 Å; less sure, for charge in r²SCAN's own bands and a rearranged joined cell)", "another pair of endings ties with the first, in this ranking or in the potential's alone, so its values could have come first"], "bonding": "shortest distance across 2.16 Å (Zr–O, the film's atom first); contacts within 1.17 times their covalent radii and 0.7 Å of both atoms' shortest: Zr–O 20.2 per nm² at 2.16–2.75 Å, Si–Ti 3.1 per nm² at 2.62–3.11 Å, Zr–Ti 6.2 per nm² at 2.77–3.45 Å", "structure": {"cell_A": [[3.976, 4.038, 0.0], [-7.952, 8.076, 0.0], [0.0, 0.0, 48.0]], "symbols": "Ba O Ti O O Ba O Ti O O Ba O Ti O O Ba O Ti O O Ba O Ti O O Ba O Ti O O Ba O Ti O O Ba O Ti O O Ba O Ti O O Ba O Ti O O Ba O Ti O O Ba O Ti O O Ba O Ti O O Ba O Ti O O Ba O Ti O O Ba O Ti O O Ba O Ti O O Ba O Ti O O Ba O Ti O O Ba O Ti O O Zr Si Zr Zr Zr Zr Si Zr Zr Si Zr Zr Zr Zr Si Zr Zr Si Zr Zr Zr Zr Si Zr Zr Si Zr Zr Zr Zr Si Zr Zr Si Zr Zr Zr Zr Si Zr Zr Si Zr Zr Zr Zr Si Zr", "substrate_atoms": 100, "positions_from_the_learned_potential_A": [[-3.97, 4.06, 6.9], [-2.0, 6.01, 6.85], [-1.97, 6.11, 8.75], [-1.99, 8.01, 8.76], [-3.98, 6.02, 8.76], [-3.97, 4.05, 10.8], [-1.99, 6.01, 10.79], [-1.99, 6.13, 12.76], [-1.99, 7.99, 12.76], [-3.98, 6.01, 12.76], [-3.98, 4.05, 14.75], [-1.99, 6.01, 14.75], [-1.99, 6.13, 16.74], [-1.99, 7.99, 16.74], [-3.98, 6.01, 16.74], [-3.98, 4.05, 18.73], [-1.99, 6.01, 18.73], [-2.0, 6.07, 20.68], [-2.04, 8.04, 20.74], [-4.02, 6.01, 20.77], [-0.08, 8.08, 22.57], [-2.0, 6.03, 22.71], [-1.88, 5.83, 24.63], [-1.96, 7.79, 24.95], [-4.12, 6.0, 24.96], [-3.97, 8.1, 6.9], [-2.0, 10.04, 6.85], [-5.95, 6.11, 8.75], [-5.97, 8.01, 8.76], [-3.98, 10.06, 8.76], [-3.97, 8.09, 10.8], [-1.99, 10.05, 10.79], [-5.96, 6.13, 12.76], [-5.96, 7.99, 12.76], [-3.98, 10.05, 12.76], [-3.98, 8.09, 14.75], [-1.99, 10.05, 14.75], [-5.96, 6.13, 16.74], [-5.96, 7.99, 16.74], [-3.98, 10.05, 16.74], [-3.98, 8.09, 18.73], [-1.99, 10.05, 18.73], [-2.02, 10.11, 20.59], [-5.94, 7.98, 20.77], [-3.95, 10.06, 20.75], [-3.99, 8.01, 22.76], [-2.15, 10.02, 23.07], [-2.13, 10.19, 24.92], [-6.35, 8.08, 24.85], [-4.05, 9.64, 25.33], [0.01, 0.02, 6.9], [-5.97, 10.04, 6.85], [2.0, 2.07, 8.75], [1.99, 3.97, 8.76], [-0.01, 1.98, 8.76], [0.0, 0.01, 10.8], [-5.97, 10.05, 10.79], [1.99, 2.09, 12.76], [1.99, 3.95, 12.76], [0.0, 1.97, 12.76], [0.0, 0.01, 14.75], [-5.96, 10.05, 14.75], [1.99, 2.09, 16.74], [1.99, 3.95, 16.74], [0.0, 1.97, 16.74], [0.0, 0.01, 18.73], [-5.96, 10.05, 18.73], [2.0, 2.06, 20.68], [2.0, 3.97, 20.71], [0.04, 1.99, 20.73], [-7.9, 8.1, 22.62], [-5.89, 10.1, 22.77], [-5.8, 10.21, 24.71], [2.45, 4.12, 24.93], [0.15, 2.5, 24.91], [0.01, 4.06, 6.9], [1.98, 6.01, 6.85], [-1.97, 2.07, 8.75], [-1.99, 3.97, 8.76], [-0.01, 6.02, 8.76], [0.0, 4.05, 10.8], [1.99, 6.01, 10.79], [-1.99, 2.09, 12.76], [-1.99, 3.95, 12.76], [0.0, 6.01, 12.76], [0.0, 4.05, 14.75], [1.99, 6.01, 14.75], [-1.99, 2.09, 16.74], [-1.99, 3.95, 16.74], [0.0, 6.01, 16.74], [0.0, 4.05, 18.73], [1.99, 6.01, 18.73], [-1.98, 2.05, 20.7], [-1.98, 3.99, 20.74], [-0.0, 6.04, 20.74], [0.05, 4.04, 22.61], [2.06, 5.98, 22.7], [-1.83, 2.11, 24.7], [-2.34, 3.95, 24.5], [0.08, 5.81, 24.83], [1.58, 5.75, 41.14], [-0.97, 4.06, 41.15], [-3.16, 8.04, 40.57], [-3.57, 4.79, 40.32], [1.01, 2.42, 40.12], [-6.03, 7.32, 39.65], [3.19, 4.35, 39.53], [-0.85, 6.15, 39.35], [-1.62, 3.03, 38.55], [-1.71, 8.83, 38.48], [-4.46, 9.84, 38.34], [-3.55, 6.71, 37.79], [1.16, 4.34, 37.5], [0.75, 0.79, 37.24], [-1.43, 5.11, 36.71], [-0.02, 7.63, 36.58], [-2.23, 9.88, 35.98], [-4.71, 8.44, 35.85], [-0.99, 2.58, 35.41], [2.52, 3.0, 35.11], [-3.14, 6.29, 34.79], [0.04, 5.37, 34.33], [-1.07, 8.16, 34.09], [-6.76, 8.25, 34.0], [-3.72, 9.01, 33.23], [2.53, 5.06, 33.14], [-2.56, 3.81, 32.91], [0.62, 2.89, 32.45], [-5.04, 6.18, 32.12], [-1.53, 6.59, 31.82], [-5.76, 8.82, 31.38], [-4.26, 11.41, 31.25], [1.53, 5.57, 30.71], [-1.0, 4.13, 30.53], [-3.23, 8.49, 30.04], [-3.45, 5.19, 29.56], [0.96, 2.37, 29.42], [-6.01, 7.51, 28.89], [3.05, 4.28, 28.72], [-0.74, 6.59, 28.92], [-1.75, 2.8, 28.09], [-1.67, 9.15, 27.83], [-4.49, 9.95, 27.5], [-3.37, 7.25, 26.66], [0.87, 4.27, 26.55], [0.31, 0.85, 26.4], [-1.89, 5.18, 27.16], [-0.01, 7.84, 26.01]], "relaxed_positions_A": [[-3.97, 4.06, 6.9], [-2.0, 6.01, 6.85], [-1.97, 6.11, 8.75], [-1.99, 8.01, 8.76], [-3.98, 6.02, 8.76], [-3.97, 4.05, 10.8], [-1.99, 6.01, 10.79], [-1.99, 6.13, 12.76], [-1.99, 7.99, 12.76], [-3.98, 6.01, 12.76], [-3.98, 4.05, 14.75], [-1.99, 6.01, 14.75], [-1.99, 6.13, 16.74], [-1.99, 7.99, 16.74], [-3.98, 6.01, 16.74], [-3.98, 4.05, 18.73], [-1.99, 6.01, 18.73], [-2.0, 6.06, 20.68], [-2.03, 8.04, 20.73], [-4.01, 6.01, 20.78], [-0.08, 8.08, 22.58], [-1.99, 6.03, 22.73], [-1.9, 5.83, 24.64], [-1.94, 7.79, 24.96], [-4.11, 6.04, 24.92], [-3.97, 8.1, 6.9], [-2.0, 10.04, 6.85], [-5.95, 6.11, 8.75], [-5.97, 8.01, 8.76], [-3.98, 10.06, 8.76], [-3.97, 8.09, 10.8], [-1.99, 10.05, 10.79], [-5.96, 6.13, 12.76], [-5.96, 7.99, 12.76], [-3.98, 10.05, 12.76], [-3.98, 8.09, 14.75], [-1.99, 10.05, 14.75], [-5.96, 6.13, 16.74], [-5.96, 7.99, 16.74], [-3.98, 10.05, 16.74], [-3.98, 8.09, 18.73], [-1.99, 10.05, 18.73], [-2.02, 10.1, 20.63], [-5.94, 8.0, 20.76], [-3.96, 10.06, 20.74], [-3.99, 8.02, 22.75], [-2.14, 10.03, 23.03], [-2.09, 10.18, 24.91], [-6.33, 8.07, 24.82], [-4.04, 9.71, 25.31], [0.01, 0.02, 6.9], [-5.97, 10.04, 6.85], [2.0, 2.07, 8.75], [1.99, 3.97, 8.76], [-0.01, 1.98, 8.76], [0.0, 0.01, 10.8], [-5.97, 10.05, 10.79], [1.99, 2.09, 12.76], [1.99, 3.95, 12.76], [0.0, 1.97, 12.76], [0.0, 0.01, 14.75], [-5.96, 10.05, 14.75], [1.99, 2.09, 16.74], [1.99, 3.95, 16.74], [0.0, 1.97, 16.74], [0.0, 0.01, 18.73], [-5.96, 10.05, 18.73], [2.0, 2.05, 20.68], [2.0, 3.98, 20.71], [0.03, 2.0, 20.74], [-7.89, 8.11, 22.62], [-5.89, 10.1, 22.77], [-5.8, 10.28, 24.68], [2.42, 4.09, 24.92], [0.14, 2.44, 24.96], [0.01, 4.06, 6.9], [1.98, 6.01, 6.85], [-1.97, 2.07, 8.75], [-1.99, 3.97, 8.76], [-0.01, 6.02, 8.76], [0.0, 4.05, 10.8], [1.99, 6.01, 10.79], [-1.99, 2.09, 12.76], [-1.99, 3.95, 12.76], [0.0, 6.01, 12.76], [0.0, 4.05, 14.75], [1.99, 6.01, 14.75], [-1.99, 2.09, 16.74], [-1.99, 3.95, 16.74], [0.0, 6.01, 16.74], [0.0, 4.05, 18.73], [1.99, 6.01, 18.73], [-1.98, 2.04, 20.71], [-1.99, 4.0, 20.74], [-0.01, 6.04, 20.74], [0.03, 4.03, 22.62], [2.05, 5.96, 22.72], [-1.81, 2.08, 24.71], [-2.31, 3.95, 24.49], [0.07, 5.78, 24.86], [1.59, 5.77, 41.17], [-0.95, 4.08, 41.18], [-3.15, 8.06, 40.6], [-3.55, 4.82, 40.35], [1.03, 2.45, 40.15], [-6.02, 7.34, 39.68], [3.21, 4.37, 39.56], [-0.83, 6.17, 39.38], [-1.6, 3.05, 38.58], [-1.69, 8.85, 38.51], [-4.44, 9.86, 38.37], [-3.53, 6.74, 37.82], [1.18, 4.37, 37.53], [0.77, 0.82, 37.27], [-1.41, 5.14, 36.74], [0.0, 7.66, 36.61], [-2.22, 9.9, 36.01], [-4.7, 8.46, 35.88], [-0.97, 2.61, 35.44], [2.54, 3.03, 35.14], [-3.12, 6.31, 34.82], [0.06, 5.4, 34.36], [-1.05, 8.18, 34.12], [-6.74, 8.27, 34.03], [-3.7, 9.03, 33.26], [2.55, 5.08, 33.18], [-2.55, 3.83, 32.94], [0.64, 2.91, 32.48], [-5.02, 6.2, 32.15], [-1.51, 6.62, 31.85], [-5.74, 8.84, 31.42], [-4.25, 11.44, 31.29], [1.58, 5.61, 30.72], [-0.99, 4.15, 30.54], [-3.23, 8.51, 30.08], [-3.45, 5.18, 29.57], [1.02, 2.43, 29.43], [-5.96, 7.51, 28.93], [3.13, 4.31, 28.73], [-0.72, 6.58, 28.93], [-1.71, 2.82, 28.08], [-1.67, 9.14, 27.81], [-4.43, 9.97, 27.47], [-3.41, 7.28, 26.64], [0.85, 4.38, 26.57], [0.55, 0.85, 26.49], [-1.92, 5.21, 27.18], [0.03, 7.81, 26.05]], "largest_force_eV_per_A": 0.072}, "notes_on_the_results": {"warnings": ["The Fermi level has reached r²SCAN's own conduction band, whose carriers hold it back, so the barriers are less sure. The edges are read just behind the relaxed atoms."]}, "run_times": ["structure search with the learned potential PET-MAD and D3 (148 atoms): 784 s on 16 vCPUs (AMD EPYC).", "r²SCAN+rVV10 potentials and edges of a bulk crystal in our DFT code (5 atoms): 7 s on 16 vCPUs (Intel Xeon).", "HSE06 band edges of a bulk crystal in our DFT code (5 atoms): 14 s on 16 vCPUs (Intel Xeon).", "r²SCAN+rVV10 relaxation of a slab in our DFT code, 7 runs (48 to 148 atoms): 98 to 1,779 s each on 16 vCPUs (AMD EPYC, Intel Xeon).", "r²SCAN+rVV10 single point of a slab in our DFT code, 3 runs (148 atoms): 177 to 420 s each on 60 vCPUs (AMD EPYC, Intel Xeon).", "r²SCAN+rVV10 single point of a slab in our DFT code, 4 runs (48 to 100 atoms): 86 to 118 s each on 16 vCPUs (AMD EPYC, Intel Xeon)."]}